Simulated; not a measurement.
{"formula": "RbAc(SeO3)2", "space_group": "Cc", "property": "Bader charges", "method": {"name": "r²SCAN, with Bader's analysis of the density", "program": "our DFT code", "known_error": "In our tests on over 100 crystals, our DFT code's and VASP's mean charges of an element differed by 0.01 e in the median, and by about 0.3 e at most, in perchlorates, where our DFT code's match a calculation with all the electrons."}, "notes": ["A Bader charge is not an oxidation state: in a salt it's usually smaller, and in an alloy it also counts how the atoms share the space.", "Our own script averages the atoms' charges, and gives any maximum of the density on a bond between two like atoms of a non-metal or metalloid to those atoms.", "The values leave out spin–orbit coupling.", "The remaining notes are on the crystal's structure and ground state.", "The gap in r²SCAN is typically 20 to 30% too narrow, by our tests."], "caution": "The crystal's structure or ground state is in some doubt; see the notes after the results.", "structure": {"cell": {"a": 8.68, "b": 11.241, "c": 8.061, "beta": 104.14}, "sites": [["Rb", "4a", 0, 0.1612, 0], ["Ac", "4a", 0.0241, 0.4326, 0.5735], ["Se", "4a", 0.2296, 0.119, 0.6453], ["Se", "4a", 0.3192, 0.3772, 1.0037], ["O", "4a", 0.1197, 0.3877, 0.8969], ["O", "4a", 0.2107, 0.2582, 0.5649], ["O", "4a", 0.2391, 0.0294, 0.4797], ["O", "4a", 0.3131, 0.4709, 0.1664], ["O", "4a", 0.3334, 0.2404, 0.0926], ["O", "4a", 0.4291, 0.111, 0.7517]], "relaxed_in": "r²SCAN", "starting_structure": "a guess, made by putting other elements into another crystal's structure, and relaxing or resizing it with learned potentials"}, "values": {"mean_charges_e": {"Rb": 0.89, "Ac": 2.4, "Se": 2.0, "O": -1.22}, "mean_basin_volumes_Å3": {"Rb": 27.1, "Ac": 21.7, "Se": 16.5, "O": 17.6}}, "ground_state": {"method": "r²SCAN", "program": "our DFT code", "energy_above_hull_meV_per_atom": 6, "magnetic_order": "none"}, "notes_on_the_results": {"notes": ["The remaining notes are on the crystal's structure and ground state.", "The crystal's relaxation moved far from the starting structure."]}, "run_times": {"this_property": ["Our DFT code, r²SCAN single point with Bader charges (20 atoms, 135 k-points): 57 s on 16 vCPUs (Intel Xeon)."]}}